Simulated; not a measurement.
{"material": "Pm-3m RuAl(110) on P-3m1 Hf₂N₂S(01-11)", "family": "metals on semiconductors and insulators", "design": {"substrate": "Hf2N2S", "film": "RuAl", "fit": 1}, "method": "One abrupt interface between two stoichiometric slabs in vacuum, at 0 K, with the film strained to the substrate. Indices are on the axes of each space group's standard setting. Each crystal was relaxed beforehand in r²SCAN+rVV10 in VASP. The learned potential PET-MAD ranked its faces and endings, and with D3 chose the arrangement, and but for magnetic metals and some other magnets set the film's thinning and inner displacements and each slab's far face, which DFT holds as they are. r²SCAN+rVV10 in our DFT code (PAW, 480 eV, dipole correction) relaxed up to 6 Å on each side of the interface, and the same atoms of each slab alone, for up to three pairs of endings. The values are those of the pair with the highest work of separation less the cost of its two cuts, which is the potential's less what the bare slabs gain in DFT. Band edges are those of the unstrained bulk crystals in HSE06, plus any spin–orbit shift from r²SCAN in VASP, lined up by the atoms' potentials in each slab's middle, and followed to the interface along any field there.", "check_against_measurements": {"summary": "The barriers were compared with published measurements on 249 pairs, whatever face was measured and with a pair's two barriers related by its measured gap, and were 0.45 eV off for electrons and 0.53 for holes (root mean square), with the largest misses on wide gaps. Their differences between two substrates under one metal beat predicting none, though for electrons only narrowly without the gaps of over 5 eV, but those between two metals on one substrate didn't: they were 0.44 eV off against 0.38, though 70% of those measured at 0.2 eV or more had the right sign. The works were compared with those of 62 pairs, mostly from liquid drops on ceramics or glass and then raised by 28% (the median by which the solid metals' calculated surface energies exceed their liquids' measured surface tensions), and were 0.76 J/m² too high on average, most of all on nitrides, SiC and diamond, and their differences were worse than predicting none (1.04 against 0.54 J/m²). The dipole is unchecked. Where two metals' barriers were calculated to differ by 0.65 eV or more, the measured difference was typically a third of that, so a ranking of metals is the calculation's, and may not hold in real contacts. The 25 electron barriers that were calculated at 0.6 eV or less, with 1.5 eV or more for holes, were 0.5 eV too low on average. About a fifth of the library was added after this comparison: most of its magnets, ordered alloys and semimetals, every crystal of over 24 atoms, and those with Pr, Nd or a noble gas. Eleven electron barriers with those metals, seven of them Cr's, were then 0.77 eV off, or 0.43 without Cr on BN, which was 2.2 eV too low. Three more were stopped unfinished.", "properties": {"electron barrier": {"bar": "missed, with an error in a change of substrate of 0.63 eV, against a bar of 0.40 and 1.31 for predicting no change", "least_change_taken_as_resolved": "0.65 eV"}, "hole barrier": {"bar": "missed, with an error in a change of substrate of 0.80 eV, against a bar of 0.40 and 1.71 for predicting no change", "least_change_taken_as_resolved": "0.8 eV"}}, "failed": {"a barrier's change between two metals on one substrate": "an error of 0.44 eV, against a bar of 0.40 and 0.38 for predicting no change", "work of separation": "an error in a change of 1.04 J/m², against a bar of 0.45 and 0.54 for predicting no change"}}, "known_limit": "Against measurements of liquid metals on crystals with a gap, this method's works of separation did worse than predicting no change. They are those of ideal, clean faces, and can be many times the measured ones, above all on diamond, SiC and nitrides.", "warnings": ["Nothing tests how far the two crystals would react in time, or whether this interface could be grown. Other faces, endings or oxygen contents can give very different values."], "substrate": {"formula": "Hf2N2S", "space_group": "P-3m1", "lattice_lengths_A": [3.571, 3.571, 6.394], "face": "(01-11)", "cells_in_the_ending": 1, "outer_planes_before_relaxing": "N, Hf₂S at 0.8 Å, N at 1.7 Å, N at 2.8 Å", "on_the_relaxed_bare_face": "each element's outermost atom lies at a depth of 0.0 Å for N, 0.6 Å for S and 0.7 Å for Hf", "hse06_gap_eV": 1.75, "r2scan_rvv10_gap_without_spin_orbit_coupling_eV": 1.18, "spin_orbit_coupling_included": true, "bare_ionisation_energy_eV": 5.59, "bare_electron_affinity_eV": 3.84}, "film": {"formula": "RuAl", "space_group": "Pm-3m", "lattice_lengths_A": [2.979, 2.979, 2.979], "face": "(110)", "cells_in_the_ending": 1, "outer_planes_before_relaxing": "RuAl, RuAl at 2.1 Å", "on_the_relaxed_bare_face": "each element's outermost atom lies at a depth of 0.0 Å for Al and 0.0 Å for Ru", "note": "The lattice lengths are the unstrained crystal's, and the bare levels the strained film's.", "bare_work_function_eV": 4.81}, "fit": "6 cells of RuAl(110) on 3 of Hf₂N₂S(01-11), with [001] along [10-1-1], in 76.1 Å² and 192 atoms; the film is strained by +3.8% and −2.7% in the plane and −0.1% along its normal", "values": {"electron_barrier_eV": 0.31, "hole_barrier_eV": 1.44, "work_of_separation_J_per_m2": 2.25, "shortest_distance_across_A": 2.03, "interface_dipole_eV": 0.65}, "standard_errors": {}, "definitions": {"electron_barrier_eV": "The substrate's conduction edge less the Fermi level.", "hole_barrier_eV": "The Fermi level less the substrate's valence edge.", "work_of_separation_J_per_m2": "The energy to part the interface into two relaxed slabs, with the film still strained.", "shortest_distance_across_A": "The shortest distance between an atom of the substrate and one of the film.", "interface_dipole_eV": "How far joining raises the film's levels against the substrate's, from where a common vacuum level puts them."}, "search": ["the learned potential PET-MAD, with D3's dispersion, relaxed 32 placings, and has a work of separation of 2.41 J/m² for this one", "Hf₂N₂S ends, before relaxing and in one cell of its face, in N, Hf₂S at 0.8 Å, N at 1.7 Å, N at 2.8 Å", "RuAl ends, before relaxing and in one cell of its face, in RuAl, RuAl at 2.1 Å"], "other_endings": [], "bonding": "shortest distance across 2.03 Å (Al–N, the film's atom first); contacts within 1.17 times their covalent radii and 0.7 Å of both atoms' shortest: Al–N 2.6 per nm² at 2.03–2.07 Å, Ru–N 5.3 per nm² at 2.12–2.35 Å, Ru–S 3.9 per nm² at 2.40–2.74 Å, Ru–Hf 5.3 per nm² at 2.74–2.87 Å, Al–Hf 5.3 per nm² at 2.95–3.14 Å", "structure": {"cell_A": [[5.356, 7.102, 0.0], [-5.356, 7.102, 0.0], [0.0, 0.0, 48.0]], "symbols": "N Hf S Hf N N Hf S Hf N N Hf S Hf N N Hf S Hf N N Hf S Hf N N Hf S Hf N N Hf S Hf N N Hf S Hf N N Hf S Hf N N Hf S Hf N N Hf S Hf N N Hf S Hf N N Hf S Hf N N Hf S Hf N N Hf S Hf N N Hf S Hf N N Hf S Hf N N Hf S Hf N N Hf S Hf N N Hf S Hf N N Hf S Hf N N Hf S Hf N N Hf S Hf N N Hf S Hf N Ru Al Ru Al Ru Al Ru Al Ru Al Ru Al Ru Al Ru Al Ru Al Ru Al Ru Al Ru Al Ru Al Ru Al Ru Al Ru Al Ru Al Ru Al Ru Al Ru Al Ru Al Ru Al Ru Al Ru Al Ru Al Ru Al Ru Al Ru Al Ru Al Ru Al Ru Al Ru Al Ru Al Ru Al Ru Al Ru Al", "substrate_atoms": 120, "positions_from_the_learned_potential_A": [[-3.58, 5.53, 7.39], [-0.01, 11.77, 8.06], [1.79, 9.37, 8.02], [-0.01, 7.33, 8.41], [-0.01, 13.6, 9.14], [0.0, 11.1, 10.08], [1.79, 10.23, 10.81], [-0.0, 8.1, 11.0], [0.0, 13.02, 11.12], [-3.57, 5.05, 11.8], [1.79, 9.73, 12.9], [0.0, 8.88, 13.64], [0.0, 13.83, 13.74], [1.79, 11.68, 13.85], [0.0, 10.83, 14.58], [-0.0, 8.39, 15.69], [1.79, 7.54, 16.42], [-3.57, 5.39, 16.52], [-0.0, 10.34, 16.63], [1.79, 9.49, 17.36], [-0.0, 14.14, 18.47], [-3.57, 6.19, 19.2], [-0.0, 11.14, 19.31], [1.79, 8.99, 19.41], [0.0, 8.14, 20.15], [-3.57, 5.69, 21.25], [0.0, 11.95, 21.99], [1.79, 9.8, 22.09], [-0.0, 7.64, 22.2], [0.0, 13.9, 22.93], [0.01, 11.46, 24.05], [1.78, 10.59, 24.83], [0.03, 8.45, 24.94], [0.01, 13.4, 24.98], [-3.59, 5.44, 25.78], [1.79, 10.06, 26.91], [-0.1, 9.3, 27.64], [-1.72, 7.1, 27.71], [-3.58, 4.87, 27.84], [-0.16, 11.36, 28.43], [3.56, 5.53, 7.39], [1.78, 4.67, 8.06], [-1.78, 9.37, 8.02], [-3.58, 7.33, 8.41], [1.78, 6.5, 9.14], [1.79, 4.0, 10.08], [-1.79, 10.23, 10.81], [-3.57, 8.1, 11.0], [1.79, 5.91, 11.12], [3.57, 5.05, 11.8], [-1.79, 9.73, 12.9], [-3.57, 8.88, 13.64], [1.79, 6.73, 13.74], [-1.79, 11.68, 13.85], [1.79, 3.73, 14.58], [-3.57, 8.39, 15.69], [-1.79, 7.54, 16.42], [3.57, 5.39, 16.52], [1.79, 3.23, 16.63], [-1.79, 9.49, 17.36], [1.79, 7.04, 18.47], [3.57, 6.19, 19.2], [1.79, 4.04, 19.31], [-1.79, 8.99, 19.41], [-3.57, 8.14, 20.15], [3.57, 5.69, 21.25], [1.79, 4.84, 21.99], [-1.79, 9.8, 22.09], [-3.57, 7.64, 22.2], [1.79, 6.79, 22.93], [1.8, 4.35, 24.03], [-1.78, 10.59, 24.73], [-3.58, 8.4, 24.9], [1.78, 6.31, 24.93], [3.56, 5.48, 25.68], [-1.86, 10.09, 26.76], [-3.54, 9.14, 27.57], [-0.05, 0.1, 27.85], [3.44, 4.89, 27.67], [1.76, 3.86, 28.68], [-0.01, 5.53, 7.39], [-1.79, 4.67, 8.06], [0.0, 2.26, 8.02], [3.56, 7.33, 8.41], [-1.79, 6.5, 9.14], [-1.78, 4.0, 10.08], [0.0, 3.12, 10.81], [3.57, 8.1, 11.0], [-1.78, 5.91, 11.12], [0.0, 5.05, 11.8], [-0.0, 2.63, 12.9], [3.57, 8.88, 13.64], [-1.79, 6.73, 13.74], [-0.0, 4.58, 13.85], [-1.79, 3.73, 14.58], [3.57, 8.39, 15.69], [0.0, 0.44, 16.42], [-0.0, 5.39, 16.52], [-1.79, 3.23, 16.63], [0.0, 2.38, 17.36], [-1.79, 7.04, 18.47], [0.0, 6.19, 19.2], [-1.79, 4.04, 19.31], [-0.0, 1.89, 19.41], [3.57, 8.14, 20.15], [-0.0, 5.69, 21.25], [-1.79, 4.84, 21.99], [-0.0, 2.69, 22.09], [3.57, 7.64, 22.2], [-1.79, 6.79, 22.93], [-1.82, 4.36, 24.06], [0.0, 3.51, 24.72], [3.56, 8.45, 24.93], [-1.8, 6.3, 24.99], [0.02, 5.48, 25.67], [0.08, 3.01, 26.73], [3.69, 9.3, 27.54], [1.87, 7.09, 28.09], [0.07, 4.87, 27.7], [-1.64, 4.07, 28.66], [0.09, 13.78, 40.61], [2.76, 6.67, 40.59], [3.65, 7.86, 38.52], [-0.81, 12.59, 38.55], [0.08, 13.77, 36.45], [2.76, 6.67, 36.44], [3.66, 7.85, 34.34], [-0.81, 12.59, 34.35], [0.06, 13.79, 32.25], [2.77, 6.67, 32.21], [3.65, 7.75, 29.83], [-0.7, 12.54, 30.28], [-1.7, 11.41, 40.61], [0.98, 4.31, 40.59], [1.87, 5.49, 38.52], [-2.6, 10.22, 38.55], [-1.7, 11.41, 36.45], [0.97, 4.3, 36.44], [1.87, 5.49, 34.35], [-2.61, 10.23, 34.35], [-1.74, 11.42, 32.25], [0.96, 4.31, 32.25], [1.79, 5.51, 30.01], [-2.57, 10.19, 30.25], [1.87, 9.04, 40.61], [-0.81, 9.04, 40.59], [0.08, 10.22, 38.52], [0.97, 7.86, 38.55], [1.87, 9.04, 36.45], [-0.81, 9.04, 36.44], [0.07, 10.22, 34.36], [0.99, 7.86, 34.37], [1.88, 9.01, 32.25], [-0.83, 9.04, 32.24], [0.18, 10.23, 30.17], [0.87, 7.89, 30.26], [-3.49, 9.04, 40.61], [-0.81, 1.94, 40.59], [0.08, 3.12, 38.52], [-4.38, 7.86, 38.55], [-3.49, 9.04, 36.45], [-0.81, 1.94, 36.44], [0.08, 3.11, 34.35], [-4.38, 7.86, 34.35], [-3.51, 9.06, 32.24], [-0.83, 1.91, 32.19], [0.06, 3.16, 30.05], [-4.38, 7.87, 30.24], [0.09, 6.67, 40.61], [-2.6, 6.67, 40.59], [-1.7, 7.86, 38.52], [-0.81, 5.49, 38.55], [0.08, 6.67, 36.45], [-2.6, 6.67, 36.44], [-1.7, 7.87, 34.37], [-0.81, 5.49, 34.37], [0.1, 6.69, 32.29], [-2.54, 6.74, 32.32], [-1.78, 7.87, 29.97], [-0.88, 5.53, 30.37], [-1.7, 4.31, 40.61], [0.98, 11.41, 40.59], [-3.49, 5.49, 38.52], [2.76, 10.22, 38.55], [-1.7, 4.3, 36.45], [0.97, 11.41, 36.44], [-3.49, 5.5, 34.35], [2.74, 10.21, 34.37], [-1.69, 4.27, 32.31], [0.96, 11.37, 32.34], [-3.44, 5.5, 30.4], [2.78, 10.2, 30.26]], "relaxed_positions_A": [[-3.58, 5.53, 7.39], [-0.01, 11.77, 8.06], [1.79, 9.37, 8.02], [-0.01, 7.33, 8.41], [-0.01, 13.6, 9.14], [0.0, 11.1, 10.08], [1.79, 10.23, 10.81], [-0.0, 8.1, 11.0], [0.0, 13.02, 11.12], [-3.57, 5.05, 11.8], [1.79, 9.73, 12.9], [0.0, 8.88, 13.64], [0.0, 13.83, 13.74], [1.79, 11.68, 13.85], [0.0, 10.83, 14.58], [0.0, 8.39, 15.69], [1.79, 7.54, 16.42], [-3.57, 5.39, 16.52], [0.0, 10.34, 16.63], [1.79, 9.49, 17.36], [0.0, 14.14, 18.47], [-3.57, 6.19, 19.2], [0.0, 11.14, 19.31], [1.79, 8.99, 19.41], [0.0, 8.14, 20.15], [-3.57, 5.69, 21.25], [0.0, 11.95, 21.99], [1.79, 9.8, 22.09], [0.0, 7.64, 22.2], [0.0, 13.9, 22.93], [0.02, 11.45, 24.04], [1.78, 10.6, 24.85], [0.02, 8.45, 24.93], [0.0, 13.39, 24.98], [-3.6, 5.45, 25.8], [1.81, 10.07, 26.93], [-0.08, 9.3, 27.66], [-1.74, 7.12, 27.73], [-3.56, 4.88, 27.87], [-0.14, 11.37, 28.41], [3.56, 5.53, 7.39], [1.78, 4.67, 8.06], [-1.78, 9.37, 8.02], [-3.58, 7.33, 8.41], [1.78, 6.5, 9.14], [1.79, 4.0, 10.08], [-1.79, 10.23, 10.81], [-3.57, 8.1, 11.0], [1.79, 5.91, 11.12], [3.57, 5.05, 11.8], [-1.79, 9.73, 12.9], [-3.57, 8.88, 13.64], [1.79, 6.73, 13.74], [-1.79, 11.68, 13.85], [1.79, 3.73, 14.58], [-3.57, 8.39, 15.69], [-1.79, 7.54, 16.42], [3.57, 5.39, 16.52], [1.79, 3.23, 16.63], [-1.79, 9.49, 17.36], [1.79, 7.04, 18.47], [3.57, 6.19, 19.2], [1.79, 4.04, 19.31], [-1.79, 8.99, 19.41], [-3.57, 8.14, 20.15], [3.57, 5.69, 21.25], [1.79, 4.84, 21.99], [-1.79, 9.8, 22.09], [-3.57, 7.64, 22.2], [1.79, 6.79, 22.93], [1.78, 4.34, 24.02], [-1.79, 10.59, 24.73], [-3.59, 8.41, 24.9], [1.77, 6.3, 24.95], [3.56, 5.47, 25.66], [-1.87, 10.09, 26.76], [-3.55, 9.17, 27.59], [-0.1, 0.11, 27.88], [3.46, 4.89, 27.66], [1.76, 3.9, 28.74], [-0.01, 5.53, 7.39], [-1.79, 4.67, 8.06], [0.0, 2.26, 8.02], [3.56, 7.33, 8.41], [-1.79, 6.5, 9.14], [-1.78, 4.0, 10.08], [0.0, 3.12, 10.81], [3.57, 8.1, 11.0], [-1.78, 5.91, 11.12], [0.0, 5.05, 11.8], [0.0, 2.63, 12.9], [3.57, 8.88, 13.64], [-1.79, 6.73, 13.74], [0.0, 4.58, 13.85], [-1.79, 3.73, 14.58], [3.57, 8.39, 15.69], [0.0, 0.44, 16.42], [0.0, 5.39, 16.52], [-1.79, 3.23, 16.63], [0.0, 2.38, 17.36], [-1.79, 7.04, 18.47], [0.0, 6.19, 19.2], [-1.79, 4.04, 19.31], [0.0, 1.89, 19.41], [3.57, 8.14, 20.15], [0.0, 5.69, 21.25], [-1.79, 4.84, 21.99], [0.0, 2.69, 22.09], [3.57, 7.64, 22.2], [-1.79, 6.79, 22.93], [-1.84, 4.35, 24.04], [-0.02, 3.51, 24.74], [3.56, 8.44, 24.94], [-1.82, 6.29, 24.99], [-0.02, 5.46, 25.66], [0.07, 3.02, 26.75], [3.67, 9.29, 27.63], [1.74, 7.01, 27.92], [0.06, 4.9, 27.7], [-1.61, 4.09, 28.69], [0.15, 13.84, 40.68], [2.83, 6.74, 40.66], [3.72, 7.92, 38.59], [-0.75, 12.66, 38.61], [0.15, 13.84, 36.52], [2.83, 6.74, 36.51], [3.75, 7.92, 34.39], [-0.74, 12.65, 34.41], [0.18, 13.81, 32.29], [2.84, 6.73, 32.25], [3.75, 7.9, 30.06], [-0.73, 12.59, 30.29], [-1.63, 11.48, 40.68], [1.04, 4.37, 40.66], [1.93, 5.56, 38.59], [-2.53, 10.29, 38.61], [-1.64, 11.47, 36.52], [1.04, 4.37, 36.51], [1.94, 5.56, 34.4], [-2.56, 10.3, 34.41], [-1.68, 11.47, 32.3], [1.04, 4.39, 32.27], [1.9, 5.6, 29.99], [-2.51, 10.25, 30.28], [1.94, 9.11, 40.68], [-0.74, 9.11, 40.66], [0.15, 10.29, 38.59], [1.04, 7.92, 38.61], [1.93, 9.11, 36.52], [-0.74, 9.11, 36.51], [0.11, 10.27, 34.43], [1.06, 7.93, 34.43], [1.96, 9.08, 32.32], [-0.76, 9.1, 32.26], [0.27, 10.3, 30.19], [0.97, 7.96, 30.29], [-3.42, 9.11, 40.68], [-0.74, 2.01, 40.66], [0.15, 3.19, 38.59], [-4.32, 7.92, 38.61], [-3.42, 9.11, 36.52], [-0.74, 2.0, 36.51], [0.13, 3.18, 34.38], [-4.3, 7.92, 34.41], [-3.45, 9.13, 32.29], [-0.75, 1.97, 32.22], [0.1, 3.27, 30.06], [-4.36, 7.99, 30.27], [0.15, 6.74, 40.68], [-2.53, 6.74, 40.66], [-1.64, 7.92, 38.59], [-0.75, 5.56, 38.61], [0.15, 6.74, 36.52], [-2.53, 6.74, 36.51], [-1.62, 7.96, 34.43], [-0.74, 5.57, 34.43], [0.19, 6.76, 32.34], [-2.43, 6.82, 32.41], [-1.78, 7.9, 30.0], [-0.81, 5.62, 30.44], [-1.63, 4.37, 40.68], [1.04, 11.48, 40.66], [-3.42, 5.56, 38.59], [2.83, 10.29, 38.61], [-1.64, 4.37, 36.52], [1.04, 11.47, 36.51], [-3.42, 5.56, 34.42], [2.79, 10.28, 34.43], [-1.63, 4.35, 32.35], [1.01, 11.39, 32.42], [-3.44, 5.61, 30.51], [2.84, 10.28, 30.31]], "largest_force_eV_per_A": 0.062}, "run_times": ["structure search with the learned potential PET-MAD and D3 (192 atoms): 334 s on 16 vCPUs (AMD EPYC).", "r²SCAN+rVV10 potentials and edges of a bulk crystal in our DFT code (5 atoms): 5 s on 16 vCPUs (AMD EPYC).", "HSE06 band edges of a bulk crystal in our DFT code (5 atoms): 7 s on 16 vCPUs (AMD EPYC).", "r²SCAN+rVV10 relaxation of a slab in our DFT code, 3 runs (72 to 192 atoms): 60 to 1,238 s each on 16 vCPUs (Intel Xeon).", "r²SCAN+rVV10 single point of a slab in our DFT code (192 atoms): 340 s on 60 vCPUs (AMD EPYC).", "r²SCAN+rVV10 single point of a slab in our DFT code, 2 runs (72 to 120 atoms): 35 to 399 s each on 16 vCPUs (Intel Xeon)."]}